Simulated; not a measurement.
{"material": "Fm-3m Au(111) on F-43m GaP(111)B", "family": "metals on semiconductors and insulators", "design": {"substrate": "GaP", "film": "Au", "fit": 1}, "method": "One abrupt interface between two stoichiometric slabs in vacuum, at 0 K, with the film strained to the substrate. Indices are on the axes of each space group's standard setting. Each crystal was relaxed beforehand in r²SCAN+rVV10 in VASP. The learned potential PET-MAD ranked its faces and endings, and with D3 chose the arrangement, and but for magnetic metals and some other magnets set the film's thinning and inner displacements and each slab's far face, which DFT holds as they are. r²SCAN+rVV10 in our DFT code (PAW, 480 eV, dipole correction) relaxed up to 6 Å on each side of the interface, and the same atoms of each slab alone, for up to three pairs of endings. The values are those of the pair with the highest work of separation less the cost of its two cuts, which is the potential's less what the bare slabs gain in DFT. Band edges are those of the unstrained bulk crystals in HSE06, plus any spin–orbit shift from r²SCAN in VASP, lined up by the atoms' potentials in each slab's middle, and followed to the interface along any field there.", "check_against_measurements": {"summary": "The barriers were compared with published measurements on 249 pairs, whatever face was measured and with a pair's two barriers related by its measured gap, and were 0.45 eV off for electrons and 0.53 for holes (root mean square), with the largest misses on wide gaps. Their differences between two substrates under one metal beat predicting none, though for electrons only narrowly without the gaps of over 5 eV, but those between two metals on one substrate didn't: they were 0.44 eV off against 0.38, though 70% of those measured at 0.2 eV or more had the right sign. The works were compared with those of 62 pairs, mostly from liquid drops on ceramics or glass and then raised by 28% (the median by which the solid metals' calculated surface energies exceed their liquids' measured surface tensions), and were 0.76 J/m² too high on average, most of all on nitrides, SiC and diamond, and their differences were worse than predicting none (1.04 against 0.54 J/m²). The dipole is unchecked. Where two metals' barriers were calculated to differ by 0.65 eV or more, the measured difference was typically a third of that, so a ranking of metals is the calculation's, and may not hold in real contacts. The 25 electron barriers that were calculated at 0.6 eV or less, with 1.5 eV or more for holes, were 0.5 eV too low on average. About a fifth of the library was added after this comparison: most of its magnets, ordered alloys and semimetals, every crystal of over 24 atoms, and those with Pr, Nd or a noble gas. Eleven electron barriers with those metals, seven of them Cr's, were then 0.77 eV off, or 0.43 without Cr on BN, which was 2.2 eV too low. Three more were stopped unfinished.", "properties": {"electron barrier": {"bar": "missed, with an error in a change of substrate of 0.63 eV, against a bar of 0.40 and 1.31 for predicting no change", "least_change_taken_as_resolved": "0.65 eV"}, "hole barrier": {"bar": "missed, with an error in a change of substrate of 0.80 eV, against a bar of 0.40 and 1.71 for predicting no change", "least_change_taken_as_resolved": "0.8 eV"}}, "failed": {"a barrier's change between two metals on one substrate": "an error of 0.44 eV, against a bar of 0.40 and 0.38 for predicting no change", "work of separation": "an error in a change of 1.04 J/m², against a bar of 0.45 and 0.54 for predicting no change"}}, "warnings": ["Nothing tests how far the two crystals would react in time, or whether this interface could be grown. Other faces, endings or oxygen contents can give very different values."], "caution": "Some of these results are doubtful; see the notes after them.", "substrate": {"formula": "GaP", "space_group": "F-43m", "lattice_lengths_A": [5.434, 5.434, 5.434], "face": "(111)B", "cells_in_the_ending": 4, "outer_planes_before_relaxing": "P₃, Ga₄ at 0.8 Å", "on_the_relaxed_bare_face": "each element's outermost atom lies at a depth of 0.0 Å for P and 1.0 Å for Ga", "hse06_gap_eV": 2.21, "r2scan_rvv10_gap_without_spin_orbit_coupling_eV": 1.79, "spin_orbit_coupling_included": true, "bare_ionisation_energy_eV": 6.5, "bare_electron_affinity_eV": 4.29}, "film": {"formula": "Au", "space_group": "Fm-3m", "lattice_lengths_A": [4.112, 4.112, 4.112], "face": "(111)", "cells_in_the_ending": 1, "outer_planes_before_relaxing": "Au, Au at 2.4 Å", "note": "The lattice lengths are the unstrained crystal's, and the bare levels the strained film's.", "bare_work_function_eV": 5.26}, "fit": "7 cells of Au(111) on 4 of GaP(111)B, with [3-1-2] along [10-1], in 51.2 Å² and 99 atoms; the film is strained by −0.1% and −0.1% in the plane and +0.1% along its normal", "values": {"electron_barrier_eV": 1.41, "hole_barrier_eV": 0.8, "work_of_separation_J_per_m2": 1.69, "shortest_distance_across_A": 2.37, "interface_dipole_eV": -0.44}, "standard_errors": {"work_of_separation_J_per_m2": 0.11, "electron_barrier_eV": 0.18, "hole_barrier_eV": 0.18, "interface_dipole_eV": 0.48, "shortest_distance_across_A": 0.02}, "definitions": {"electron_barrier_eV": "The substrate's conduction edge less the Fermi level.", "hole_barrier_eV": "The Fermi level less the substrate's valence edge.", "work_of_separation_J_per_m2": "The energy to part the interface into two relaxed slabs, with the film still strained.", "shortest_distance_across_A": "The shortest distance between an atom of the substrate and one of the film.", "interface_dipole_eV": "How far joining raises the film's levels against the substrate's, from where a common vacuum level puts them.", "standard_errors": "Rough allowances for tied endings, a field in a slab, charge in r²SCAN's bands or a semimetal's gap on the k-mesh. They aren't statistical, and leave out the method's own error."}, "search": ["the learned potential PET-MAD, with D3's dispersion, relaxed 32 placings of 2 pairs of endings, and has a work of separation of 1.51 J/m² for this one", "GaP(111)B is made neutral by a partly filled outer plane, and ends, before relaxing and in 4 cells of its face, in P₃, Ga₄ at 0.8 Å"], "other_endings": ["in the same DFT with GaP ending in Ga, P₄ at 2.4 Å, which ranks 0.09 J/m² behind: electron barrier 1.77 eV, hole barrier 0.44 eV, dipole +0.51 eV and work of separation 1.47 J/m², with a bare ionisation energy of 5.18 eV for GaP and Au–P nearest across (its joined cell's furthest atom, of Au, moved 0.80 Å; less sure, for states deep in a bare slab's gap and a rearranged bare slab)", "another pair of endings ties with the first, in this ranking or in the potential's alone, so its values could have come first"], "bonding": "shortest distance across 2.37 Å (Au–P, the film's atom first); contacts within 1.17 times their covalent radii and 0.7 Å of both atoms' shortest: Au–P 5.9 per nm² at 2.37–2.40 Å, Au–Ga 5.9 per nm² at 2.51–2.58 Å", "structure": {"cell_A": [[7.685, 0.0, 0.0], [-3.843, 6.656, 0.0], [0.0, 0.0, 50.4]], "symbols": "P Ga Ga Ga Ga P P P P Ga Ga Ga Ga P P P P Ga Ga Ga Ga P P P P Ga Ga Ga Ga P P P P Ga Ga Ga Ga P P P P Ga Ga Ga Ga P P P P Ga Ga Ga Ga P P P P Ga Ga Ga Ga P P P Au Au Au Au Au Au Au Au Au Au Au Au Au Au Au Au Au Au Au Au Au Au Au Au Au Au Au Au Au Au Au Au Au Au Au", "substrate_atoms": 64, "positions_from_the_learned_potential_A": [[3.84, 4.44, 7.02], [2.14, 5.43, 8.54], [3.85, 2.47, 8.53], [-2.14, 5.43, 8.54], [0.0, 2.23, 9.33], [5.75, 3.34, 9.63], [3.84, 6.65, 9.63], [1.94, 3.34, 9.63], [3.84, 0.0, 9.0], [-0.0, 0.02, 11.96], [-1.9, 3.32, 11.96], [3.84, 0.0, 11.55], [1.91, 3.32, 11.96], [0.0, 4.5, 12.62], [1.97, 1.08, 12.62], [3.84, 4.44, 12.67], [5.71, 1.08, 12.62], [1.92, 1.11, 14.99], [-0.0, 4.44, 14.99], [5.76, 1.11, 14.99], [3.84, 4.44, 14.99], [1.92, 5.55, 15.77], [3.84, 2.22, 15.77], [-1.92, 5.55, 15.77], [0.0, 2.22, 15.77], [3.84, 2.22, 18.12], [1.92, 5.55, 18.12], [-0.0, 2.22, 18.12], [-1.92, 5.55, 18.12], [-0.0, 0.0, 18.91], [-1.92, 3.33, 18.91], [3.84, 0.0, 18.91], [1.92, 3.33, 18.91], [-1.92, 3.33, 21.26], [-0.0, 0.0, 21.26], [1.92, 3.33, 21.26], [3.84, 0.0, 21.26], [1.92, 1.11, 22.05], [-0.0, 4.44, 22.05], [5.76, 1.11, 22.05], [3.84, 4.44, 22.05], [0.0, 4.44, 24.4], [1.92, 1.11, 24.4], [3.84, 4.44, 24.4], [5.76, 1.11, 24.4], [3.84, 2.22, 25.18], [1.92, 5.55, 25.18], [-0.0, 2.22, 25.18], [-1.92, 5.55, 25.18], [1.94, 5.55, 27.54], [3.83, 2.22, 27.54], [-1.93, 5.56, 27.53], [-0.01, 2.21, 27.53], [-1.92, 3.34, 28.27], [0.0, 0.0, 28.35], [1.89, 3.33, 28.33], [0.01, 6.65, 28.29], [-3.84, 6.65, 30.73], [5.75, 3.33, 30.6], [3.85, 0.04, 30.63], [1.99, 3.27, 30.68], [1.94, 1.07, 31.56], [3.86, 4.42, 31.53], [5.78, 1.15, 31.48], [1.19, 1.3, 43.38], [0.64, 2.89, 40.95], [-0.46, 1.62, 38.58], [1.2, 1.3, 36.25], [0.6, 2.85, 33.91], [6.13, 0.35, 43.38], [5.59, 1.94, 40.95], [4.48, 0.67, 38.58], [6.12, 0.34, 36.24], [5.57, 1.81, 33.77], [4.49, 5.11, 43.38], [0.1, 0.04, 40.95], [2.84, 5.42, 38.58], [4.52, 5.08, 36.21], [0.12, 0.03, 33.94], [-0.45, 6.06, 43.38], [2.84, 0.99, 40.95], [-2.11, 6.38, 38.58], [-0.48, 6.04, 36.16], [2.78, 0.86, 33.8], [1.74, 4.16, 43.38], [1.19, 5.74, 40.95], [0.09, 4.47, 38.58], [1.77, 4.12, 36.22], [1.19, 5.63, 33.92], [3.94, 2.26, 43.38], [3.39, 3.84, 40.95], [2.29, 2.57, 38.58], [3.95, 2.24, 36.1], [3.61, 3.92, 33.82], [-1.0, 3.21, 43.38], [-1.55, 4.79, 40.95], [5.03, 3.52, 38.58], [-1.05, 3.22, 36.13], [-0.03, 4.46, 31.8]], "relaxed_positions_A": [[3.84, 4.44, 7.02], [2.14, 5.43, 8.54], [3.85, 2.47, 8.53], [-2.14, 5.43, 8.54], [0.0, 2.23, 9.33], [5.75, 3.34, 9.63], [3.84, 6.65, 9.63], [1.94, 3.34, 9.63], [3.84, 0.0, 9.0], [-0.0, 0.02, 11.96], [-1.9, 3.32, 11.96], [3.84, 0.0, 11.55], [1.91, 3.32, 11.96], [0.0, 4.5, 12.62], [1.97, 1.08, 12.62], [3.84, 4.44, 12.67], [5.71, 1.08, 12.62], [1.92, 1.11, 14.99], [0.0, 4.44, 14.99], [5.76, 1.11, 14.99], [3.84, 4.44, 14.99], [1.92, 5.55, 15.77], [3.84, 2.22, 15.77], [-1.92, 5.55, 15.77], [0.0, 2.22, 15.77], [3.84, 2.22, 18.12], [1.92, 5.55, 18.12], [0.0, 2.22, 18.12], [-1.92, 5.55, 18.12], [0.0, 0.0, 18.91], [-1.92, 3.33, 18.91], [3.84, 0.0, 18.91], [1.92, 3.33, 18.91], [-1.92, 3.33, 21.26], [0.0, 0.0, 21.26], [1.92, 3.33, 21.26], [3.84, 0.0, 21.26], [1.92, 1.11, 22.05], [0.0, 4.44, 22.05], [5.76, 1.11, 22.05], [3.84, 4.44, 22.05], [0.0, 4.44, 24.4], [1.92, 1.11, 24.4], [3.84, 4.44, 24.4], [5.76, 1.11, 24.4], [3.84, 2.22, 25.18], [1.92, 5.55, 25.18], [0.0, 2.22, 25.18], [-1.92, 5.55, 25.18], [1.94, 5.55, 27.54], [3.82, 2.22, 27.54], [-1.93, 5.57, 27.53], [-0.01, 2.2, 27.54], [-1.93, 3.34, 28.27], [0.0, -0.0, 28.37], [1.89, 3.33, 28.34], [0.0, 6.65, 28.3], [-3.84, 6.65, 30.77], [5.76, 3.35, 30.6], [3.86, 0.03, 30.64], [1.97, 3.27, 30.7], [1.95, 1.07, 31.56], [3.85, 4.41, 31.52], [5.77, 1.16, 31.48], [1.2, 1.28, 43.37], [0.65, 2.86, 40.94], [-0.45, 1.59, 38.56], [1.21, 1.3, 36.26], [0.63, 2.86, 33.92], [6.14, 0.32, 43.37], [5.6, 1.91, 40.94], [4.49, 0.64, 38.56], [6.12, 0.33, 36.25], [5.6, 1.82, 33.78], [4.5, 5.08, 43.37], [0.11, 0.01, 40.94], [2.85, 5.4, 38.56], [4.53, 5.08, 36.23], [0.13, 0.04, 33.98], [-0.44, 6.03, 43.37], [2.85, 0.96, 40.94], [-2.1, 6.35, 38.56], [-0.48, 6.02, 36.16], [2.8, 0.87, 33.8], [1.75, 4.13, 43.37], [1.2, 5.71, 40.94], [0.1, 4.44, 38.56], [1.78, 4.12, 36.23], [1.22, 5.64, 33.93], [3.95, 2.23, 43.37], [3.4, 3.81, 40.94], [2.3, 2.54, 38.56], [3.95, 2.22, 36.09], [3.6, 3.91, 33.83], [-0.99, 3.18, 43.37], [-1.54, 4.76, 40.94], [5.04, 3.49, 38.56], [-1.05, 3.2, 36.14], [-0.03, 4.46, 31.82]], "largest_force_eV_per_A": 0.031}, "notes_on_the_results": {"known_limit": "Against measurements of liquid metals on crystals with a gap, this method's works of separation did worse than predicting no change. They are those of ideal, clean faces, and can be many times the measured ones, above all on diamond, SiC and nitrides. Our DFT code often warns that a k-mesh, which is shifted off Γ, lacks the crystal's symmetry. For 107 bulk crystals with that warning, the HSE06 gaps were within 0.1 eV of VASP's. Its effect on the slabs is untested. ", "warnings": ["Alone, the slab of GaP has states deep in its gap, as a face that isn't fully reconstructed does. Its bare levels, the dipole and the work may therefore be far from a real surface's, and so may the line-up where the crystals hardly bond.", "The joined cell has rearranged, moving an atom of Au in Au by 2.5 Å, and another search could end elsewhere.", "The crystals have begun to react or mix, and the values include that. These atoms have lost at least half of their shortest bonds to their own crystal, and are bonded to the other: 1 Au of Au (from Au to Ga)."]}, "run_times": ["structure search with the learned potential PET-MAD and D3 (99 atoms): 263 s on 16 vCPUs (AMD EPYC).", "r²SCAN+rVV10 potentials and edges of a bulk crystal in our DFT code (2 atoms): 3 s on 16 vCPUs (AMD EPYC).", "HSE06 band edges of a bulk crystal in our DFT code (2 atoms): 8 s on 16 vCPUs (Intel Xeon).", "r²SCAN+rVV10 relaxation of a slab in our DFT code, 5 runs (35 to 99 atoms): 80 to 409 s each on 16 vCPUs (AMD EPYC, Intel Xeon).", "r²SCAN+rVV10 single point of a slab in our DFT code (99 atoms): 279 s on 60 vCPUs (AMD EPYC).", "r²SCAN+rVV10 single point of a slab in our DFT code, 4 runs (35 to 99 atoms): 58 to 485 s each on 16 vCPUs (AMD EPYC, Intel Xeon)."]}